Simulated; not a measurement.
{"property": "how strain changes a point defect's energies", "host": "wurtzite ZnO", "formula": "ZnO", "defect": "Cu on a site of Zn paired with Na on a site of Zn", "symbol": "Cu_Zn–Na_Zn", "method": "Plane-wave PAW DFT, in a supercell of 300 sites with one k-point at Γ, Gaussian smearing of 0.01 eV and no symmetry, at 0 K and without vibrations, dispersion or spin–orbit coupling. Each charge starts from its own lowest site, structure and spin, which a search of many sites, rebonded shapes and random moves had found in r²SCAN and HSE06, without strain and with an older build. HSE06 relaxed the atoms to 0.005 eV/Å without strain, and to 0.01 at each strain of the series. DD-r²SCAN and r²SCAN each moved the atoms again, without strain. Each method has its own lattice and elastic constants, and its cutoff's middle is 510 eV in HSE06, 570 eV in DD-r²SCAN and 570 eV in r²SCAN. DD-r²SCAN is a dielectric-dependent global hybrid on r²SCAN, whose 23.1% of exact exchange is the inverse of r²SCAN's optical permittivity. Each relaxed cell was searched for lower electronic states, with an open shell's net spin held. A strained one starts from the unstrained structure and magnetic order, so another form may come lower under strain. Dipoles come from the stress less the perfect supercell's, averaged over the defect's own symmetry. Charged formation energies have Kumagai and Oba's correction, with r²SCAN's static permittivity and its slope in the strain. Their dipoles take the band edge's own slope, in place of the program's estimated offset.", "known_error": "Against measurements, and as a share of their mean size, HSE06 missed the volumes of 12 dopants in Si, Ge, GaAs and diamond by 20% on average, the pressure shifts of 16 levels in Si, Ge, GaAs and InP by 19%, and the traceless dipoles of 6 defects in Si and diamond by 26%, with every clear sign right. Most of those levels' shifts are largely the band's own. No other host was checked, and so no oxide or nitride.", "definitions": "Strain and stress are positive in tension. The conventional cell's a lies along x and its b in the plane of x and y, and tensors are listed as xx, yy, zz, yz, xz and xy. The elastic dipole is minus the formation energy's slope in the strain, with the atoms' chemical potentials fixed. The relaxation volume is that energy's slope in the pressure, where 1 Å³ is 6.24 meV/GPa. It's the crystal's change of volume at a fixed number of sites. An atom's listed neighbours are only its nearest, and may leave out bonds that are over about a tenth longer. A charged defect's values depend on where its electrons go, and have the Fermi level tied to the valence band's top unless they name the conduction band. Where a strain splits either edge, dipoles and slopes take its mean, while the series takes the highest valence state and the lowest conduction one. Under biaxial strain the crystal is a film on the named plane with a free face, and under uniaxial stress a bar along the named direction with free sides, both by linear elasticity. Slopes are for the printed orientation under each equivalent plane or direction. The series takes at each sign the one that lowers the energy most, as if the defect could turn. Each charge is oriented and turned by itself, so the difference of two charges' printed slopes needn't be a level's. The values hold only for the printed form and its copies under the host's symmetry. Any form on an unlike site or along an unlike bond (basal instead of along c, or the reverse) wasn't strained, though it can lie close in energy and have slopes of the other sign.", "notes": [], "host_crystal": {"space_group": "P6_3mc", "a_b_c_Å": {"HSE06": [3.249, 3.249, 5.221], "DD-r²SCAN": [3.226, 3.226, 5.176], "r²SCAN": [3.236, 3.236, 5.211]}, "volume_per_atom_Å3": {"HSE06": 11.94, "DD-r²SCAN": 11.66, "r²SCAN": 11.81}, "bulk_modulus_GPa": {"HSE06": 145, "DD-r²SCAN": 158, "r²SCAN": 150}, "elastic_constants_in_HSE06_GPa": {"C11": 213, "C12": 121, "C13": 105, "C33": 219, "C44": 43, "C66": 46}, "band_gap_eV": {"HSE06": 2.52, "DD-r²SCAN": 3.41, "r²SCAN": 1.26}, "gap_under_pressure_meV_per_GPa": {"HSE06": 16.1, "DD-r²SCAN": 15.4, "r²SCAN": 10.3}, "dipole_to_add_per_unit_charge_for_the_conduction_band_in_HSE06_eV": [1.6, 1.6, 3.6, 0.0, 0.0, 0.0]}, "states": [{"charge": 0, "net_spin_μB": 2, "structure_in_HSE06": {"point_group_within_0.04_Å": "m", "in_words": "One Cu has 4 O at 1.84 to 1.93 Å, and lies on a site of Zn, which in the perfect crystal has 4 neighbours at a mean 1.98 Å. One Na has 4 O at 2.18 to 2.26 Å, and lies on a site of Zn, which in the perfect crystal has 4 neighbours at a mean 1.98 Å. The host's other largest moves are O by 0.32 Å. The largest moments, in μB, are 1.02 on Cu, 0.29 on O, 0.23 on O and 0.23 on O.", "nearest_atoms_Å": ["Na -0.79 -0.46 1.30", "Cu 0.79 0.46 -1.31", "O 1.05 0.60 0.51", "O 0.83 2.25 -1.90", "O 2.37 -0.41 -1.90", "O -0.79 -0.46 -1.94", "O -2.59 0.56 0.61", "O -0.81 -2.52 0.61", "O -0.80 -0.46 3.50"]}, "Bader_charges_and_volumes_in_HSE06": "Cu +1.38 e and 9.8 Å³; Na +0.86 e and 8.0 Å³; the perfect host's O -1.31 e and 13.4 Å³; the perfect host's Zn +1.31 e and 10.4 Å³", "elastic_dipole_eV": {"HSE06": [4.8, 3.8, 3.6, 0.3, 0.6, 0.9], "DD-r²SCAN": [4.9, 3.8, 3.5, 0.3, 0.5, 0.9], "r²SCAN": [3.6, 3.0, 3.5, 0.4, 0.8, 0.5]}, "relaxation_volume_Å3": {"HSE06": 4.5, "DD-r²SCAN": 4.1, "r²SCAN": 3.6}, "slopes_of_the_formation_energy": {"meV_per_%_of_biaxial_strain": {"(0 0 1)": {"HSE06": -51, "DD-r²SCAN": -52, "r²SCAN": -30}}, "meV_per_%_of_strain_under_uniaxial_stress": {"[1 0 0], [1 1 0]": {"HSE06": -22, "DD-r²SCAN": -22, "r²SCAN": -12}, "[0 1 0]": {"HSE06": 0, "DD-r²SCAN": 1, "r²SCAN": 1}}}}, {"charge": -1, "net_spin_μB": 1, "structure_in_HSE06": {"point_group_within_0.04_Å": "m", "in_words": "One Cu has 4 O at 1.86 to 2.01 Å, and lies on a site of Zn, which in the perfect crystal has 4 neighbours at a mean 1.98 Å. One Na has 4 O at 2.19 to 2.23 Å and 1 Cu at 3.14 Å, and lies on a site of Zn, which in the perfect crystal has 4 neighbours at a mean 1.98 Å. The host's other largest moves are O by 0.32 Å. The largest moments, in μB, are 0.78 on Cu and 0.10 on O.", "nearest_atoms_Å": ["Na -0.79 -0.46 1.28", "Cu 0.79 0.46 -1.28", "O 1.04 0.60 0.56", "O 0.76 2.36 -1.92", "O 2.42 -0.52 -1.92", "O -0.85 -0.49 -1.97", "O -2.61 0.55 0.61", "O -0.83 -2.54 0.61", "O -0.83 -0.48 3.49"]}, "Bader_charges_and_volumes_in_HSE06": "Cu +1.21 e and 10.9 Å³; Na +0.86 e and 7.9 Å³", "elastic_dipole_eV": {"HSE06": [4.1, 4.6, 3.6, 0.4, 0.8, -0.5], "DD-r²SCAN": [4.1, 4.6, 3.7, 0.4, 0.8, -0.4], "r²SCAN": [2.9, 3.5, 3.3, 0.6, 1.1, -0.6]}, "relaxation_volume_Å3": {"HSE06": 4.5, "DD-r²SCAN": 4.2, "r²SCAN": 3.5}, "relaxation_volume_with_the_Fermi_level_at_the_conduction_band_Å3": {"HSE06": 1.9, "DD-r²SCAN": 1.7, "r²SCAN": 1.8}, "slopes_of_the_formation_energy": {"meV_per_%_of_biaxial_strain": {"(0 0 1)": {"HSE06": -52, "DD-r²SCAN": -49, "r²SCAN": -30}}, "meV_per_%_of_strain_under_uniaxial_stress": {"[1 0 0], [1 1 0]": {"HSE06": -11, "DD-r²SCAN": -10, "r²SCAN": -3}, "[0 1 0]": {"HSE06": -22, "DD-r²SCAN": -20, "r²SCAN": -18}}}}], "levels": [{"transition": "(0/-1)", "above_the_valence_band_eV": {"HSE06": 0.7, "DD-r²SCAN": 1.1, "r²SCAN": 0.46}, "growth_of_its_distance_from_the_valence_band_meV_per_GPa": {"HSE06": 0, "DD-r²SCAN": 0, "r²SCAN": -1}, "growth_of_its_distance_from_the_conduction_band_meV_per_GPa": {"HSE06": 16, "DD-r²SCAN": 15, "r²SCAN": 11}}], "agreement_of_the_methods": "Each of the defect's volumes and slopes has 3 methods. Of the 9 that aren't close to zero, they agree on every sign, and their range is a median 31% of the largest size.", "series_in_HSE06": {"hydrostatic_pressure": {"volume_change_%": [-1.5, 0.0, 1.5], "pressure_GPa": [2.25, 0.0, -2.1], "band_gap_eV": [2.559, 2.524, 2.489], "charge_0": {"change_in_formation_energy_meV": [59, 0, -62], "mean_distance_from_Cu_to_its_4_nearest_O_Å": [1.883, 1.891, 1.899], "mean_distance_from_Na_to_its_4_nearest_O_Å": [2.188, 2.206, 2.223]}, "charge_-1": {"change_in_formation_energy_meV": [59, 0, -63], "mean_distance_from_Cu_to_its_4_nearest_O_Å": [1.963, 1.974, 1.984], "mean_distance_from_Na_to_its_4_nearest_O_Å": [2.19, 2.207, 2.224]}, "(0/-1)_above_the_valence_band_eV": [0.695, 0.696, 0.695]}, "biaxial_strain_on_(0 0 1)": {"strain_%": [-2.0, -1.0, 0.0, 1.0, 2.0], "stress_GPa": [-4.88, -2.39, 0.0, 2.27, 4.43], "volume_change_per_unit_strain": 1.04, "band_gap_eV": [2.508, 2.519, 2.524, 2.523, 2.516], "rise_of_the_valence_top_beyond_its_mean_slope_meV": [2, 1, 0, 1, 3], "charge_0": {"change_in_formation_energy_meV": [59, 40, 0, -61, -137], "mean_distance_from_Cu_to_its_4_nearest_O_Å": [1.878, 1.884, 1.891, 1.899, 1.907], "mean_distance_from_Na_to_its_4_nearest_O_Å": [2.181, 2.194, 2.206, 2.219, 2.233]}, "charge_-1": {"change_in_formation_energy_meV": [62, 40, 0, -61, -136], "mean_distance_from_Cu_to_its_4_nearest_O_Å": [1.958, 1.965, 1.974, 1.984, 1.994], "mean_distance_from_Na_to_its_4_nearest_O_Å": [2.182, 2.195, 2.207, 2.22, 2.235]}, "(0/-1)_above_the_valence_band_eV": [0.698, 0.696, 0.696, 0.696, 0.697]}, "uniaxial_stress_along_[1 0 0]_unless_another_is_named": {"strain_%": [-1.0, 0.0, 1.0], "stress_GPa": [-1.33, 0.0, 1.3], "volume_change_per_unit_strain": 0.29, "band_gap_eV": [2.506, 2.524, 2.507], "rise_of_the_valence_top_beyond_its_mean_slope_meV": [17, 0, 16], "charge_0": {"direction": ["[0 1 0]", null, "[1 0 0]"], "change_in_formation_energy_meV": [-2, 0, -28], "mean_distance_from_Cu_to_its_4_nearest_O_Å": [1.889, 1.891, 1.893], "mean_distance_from_Na_to_its_4_nearest_O_Å": [2.203, 2.206, 2.209]}, "charge_-1": {"direction": ["[1 0 0]", null, "[0 1 0]"], "change_in_formation_energy_meV": [-9, 0, -40], "mean_distance_from_Cu_to_its_4_nearest_O_Å": [1.97, 1.974, 1.976], "mean_distance_from_Na_to_its_4_nearest_O_Å": [2.204, 2.207, 2.211]}, "(0/-1)_above_the_valence_band_eV": [0.688, 0.696, 0.683]}}, "run_times": ["HSE06 relaxation and search for lower states of the perfect supercell, in the DFT code (300 atoms): 42 s on one H200.", "HSE06 relaxation and search for lower states, in the DFT code, 2 runs (300 atoms): 79 to 85 s each on one H100.", "HSE06 relaxations and searches for lower states under strain of the perfect supercell, in the DFT code, 4 runs (300 atoms): 83 to 149 s each on one H200.", "HSE06 relaxations and searches for lower states under strain, in the DFT code, 2 runs (300 atoms): 665 to 725 s each on one H100.", "DD-r²SCAN relaxation and search for lower states of the perfect supercell, in the DFT code (300 atoms): 66 s on one H200.", "DD-r²SCAN relaxation and search for lower states, in the DFT code, 2 runs (300 atoms): 128 to 159 s each on one H100.", "r²SCAN relaxation and search for lower states of the perfect supercell, in the DFT code (300 atoms): 86 s on 32 vCPUs (AMD EPYC).", "r²SCAN relaxation and search for lower states, in the DFT code, 2 runs (300 atoms): 243 to 947 s each on 32 vCPUs (AMD EPYC, Intel Xeon)."]}